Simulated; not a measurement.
{"film": "amorphous In–Ga–Zn oxide (In:Ga:Zn = 1:2:1)", "defect": "one added F", "series": "Added F atoms in amorphous In–Ga–Zn oxide (In:Ga:Zn = 1:2:1), from site to site", "method": "Plane-wave PAW DFT in our DFT code, at the one k-point (¼, ¼, ¼) and at the film's own fixed lattice. r²SCAN found the structures, with the middle of a smooth cutoff at 330 eV in the searches and then at 540 eV. HSE06, DD-PBE0 and HISS are single points at those structures, at 510 eV. DD-PBE0 has 1/ε∞ = 0.287 of exact exchange, by the film's calculated ε∞, and HISS is a double range-separated hybrid. An even number of electrons was relaxed without spin, and then tested for a lower magnetic state in r²SCAN, but not in the hybrids. \"HSE06, relaxed\" is no single point, but has each structure converged again in HSE06. At each charge DFT relaxed starting structures about the site. Where a first round of those gave a form of the wanted sort, with an even number of electrons, a learned potential proposed more. The lowest form of that sort was taken, which needn't be the lowest in the cell. Where hops were searched, it then settled, step by step, into any lower minimum that it reaches with its charge kept, either over less than 0.2 eV or, if that minimum is no hop away, by a way no higher than its lowest hop. The film wasn't annealed about it. Only the ion F⁻ was searched, between the film's atoms or in the place of an O that it pushes out. The first starts lay within about 3.5 Å of the chosen O, and were followed wherever they relaxed to. A hop moves the defect by over 1.5 Å, or changes which anions are bonded to each other. It keeps its charge all the way, and in r²SCAN has a barrier back of at least 0.15 eV. Ways on which the charge leaves for a band weren't aimed at, and don't count. A move of under 2.5 Å counts only if the ion both loses a metal and gains one. Changing places with an O was hardly searched. A hop may only cross the void that it's in, and leaving that can take several times as much, so the lowest doesn't show how mobile it is. A hop's barrier is r²SCAN's highest saddle over the start, with no zero-point energy or correction for images. Where it has several, those within 0.1 eV of that one were tested too, and some lower ones, as where its prefactor is large. Its rate adds the waiting time over any of them that lengthens the wait by a quarter or more in some method. An untested one may still be the slowest. A rate is along that one way, and counts no time in any minimum but the start. A hop's end may fall further. A single hop may be undone, so these aren't the activation energies of diffusion. Climbing-image nudged elastic bands (NEBs) ran towards the likeliest neighbouring minima. A saddle was sought at each hump, and any that converged was relaxed down both sides, until saddles, or NEBs with no hump, joined the two ends, or a few rounds had run. The lowest hops found are given, with each sort of end in turn. Rates are from harmonic transition-state theory with quantum modes and no thermal expansion, times Skodje and Truhlar's tunnelling factor for a parabolic barrier. A prefactor is one saddle's rate divided by exp(−barrier/kT), so it includes the zero-point energy, which the barrier leaves out. Every method's rate has r²SCAN's prefactor, in which any other mode within 15 cm⁻¹ of zero counts as 15. The modes are the whole cell's, at the lower cutoff. Structures and charges are r²SCAN's. A way that was still unjoined after a few rounds of NEBs was dropped, unless those put it under every joined hop, in which case more were run. In, Ga and Zn count as bonded to O, F or N within 2.65, 2.35 and 2.5 Å, and to Cl within 0.35 more. Two anions are bonded within 2.1 Å, or 2.3 with Cl. A metal's count of O leaves out an added O₂. Its bond to O is broken or made if it passes that length by 0.15 Å on both sides.", "film's_making": "The film is modelled by 8 cubic, periodic and stoichiometric cells of 171 atoms, with no surface and no hydrogen of their own. A learned potential cooled each from a melt, at 10 K/ps from 1,900 to 700 K, at no pressure. r²SCAN relaxed the cells to zero pressure, though a cube keeps a shear stress of about 1 GPa, and aged them: it put a vacancy (neutral, and +2) or a proton at each O, or a hydride beside each metal atom, relaxed, undid that and relaxed again, and kept any form that was over 0.04 eV lower with no O–O or metal–metal bond. A wider search can still find lower ones. A sputtered or ALD film isn't made so, and its structure may differ.", "known_errors": "At 14 sites of seven such defects in two compositions, r²SCAN's search was repeated with about twice the starts and paths. Two, of F and Cl in an O's place, found lower starts and hadn't ended. Of the others' 14 lowest barriers, eight stayed within 0.05 eV, and six fell, by 3 to 23%, so a lower hop is often missed. Converged again in cells four times as large, in r²SCAN at the lower cutoff, 13 barriers moved by 0.06 eV (root mean square; 4% of their mean), and one of them by about 20%. Another, which moves 26 atoms, didn't converge there. At the same structures, 94 r²SCAN barriers, none of them O₂'s, differed in VASP by 0.05 eV (root mean square; 4% of their mean), and the oxide ion's by 9%. Against the RPA at the same structures, 131 barriers of F, Cl, N₂ and the oxide ion differed by 8% in r²SCAN, 4% in HSE06, 5% in DD-PBE0 and 14% in HISS (root mean squares, over their mean of 1.3 eV). These defects' prefactors weren't tested, and nor was the harmonic approximation.", "lab_check": "We know of no measured barrier or rate that is surely this defect's, so these values are unchecked.", "cell": {"atoms": "In18 Ga36 Zn18 O99", "side_Å": 12.81, "film's_density_g/cm³": 5.66}, "site": "cell 7, site 97, an O that was chosen at random, apart from its cell's others", "charges": [{"charge": "−1", "start": {"it_is": "a fluoride ion", "its_anions": [{"atom": "F", "its_metals_(and_how_many_O_each_has)": "Ga at 1.97 Å (4 O), Zn at 2.11 Å (3 O), In at 2.45 Å (5 O)", "Bader_charge_e": -0.79}]}, "search": "21 relaxations at neighbouring places, 19 NEBs and 21 saddles, some of which may be the same", "hops": [{"hop": "F moves to another place", "its_move_Å": 4.67, "its_metals": {"kept": "Zn", "lost": "InGa", "gained": "Ga"}, "saddles_on_the_way": 5, "film's_change": {"furthest_move": "F by 4.67 Å", "move_over_0.5_Å": "1 F and 1 Zn", "bonds_broken": "1 Ga–O"}, "saddle": {"its_unstable_mode_moves_most": "F", "its_anions": [{"atom": "F", "its_metals_(and_how_many_O_each_has)": "Ga at 2.01 Å (4 O), Zn at 2.07 Å (4 O), Ga at 2.07 Å (4 O)", "Bader_charge_e": -0.81}], "atoms_within_3.5_Å_of_the_moving_F_xyz": "F 0.00 0.00 0.00; Ga 0.60 1.91 0.00; Zn -0.21 -2.05 -0.15; Ga -0.16 -0.04 2.06; O -0.64 1.76 1.41; O 0.60 -1.39 -1.89; O 0.64 -1.78 1.59; O 2.35 1.28 0.07; O -2.00 -1.67 0.64; O 0.40 1.97 -1.90; Zn 0.82 0.29 -2.84; Zn 2.54 -1.16 -1.33; O 1.63 0.45 2.66; Ga 2.97 0.14 1.40; O -3.36 0.78 -0.21", "imaginary_wavenumber_cm⁻¹": 45}, "end": {"it_is": "a fluoride ion", "its_anions": [{"atom": "F", "its_metals_(and_how_many_O_each_has)": "Ga at 2.05 Å (4 O), Zn at 2.05 Å (3 O)", "Bader_charge_e": -0.81}]}, "end_over_the_start_eV": {"r²SCAN": 0.67, "HSE06": 0.68, "DD-PBE0": 0.69, "HISS": 0.72, "HSE06, relaxed": 0.68}, "barrier_eV": {"r²SCAN": 1.06, "HSE06": 1.08, "DD-PBE0": 1.09, "HISS": 1.14, "HSE06, relaxed": 1.08}, "barrier's_range_across_methods": {"eV": 0.08, "percent_of_their_mean": 7}, "zero-point_change_eV": 0.0, "rates": {"100 °C": {"prefactor_THz": 5.2, "log10_of_the_rate_per_second": {"r²SCAN": -1.6, "HSE06": -1.9, "DD-PBE0": -2.1, "HISS": -2.7, "HSE06, relaxed": -1.9}, "range_in_decades": 1.1}, "250 °C": {"prefactor_THz": 5.3, "log10_of_the_rate_per_second": {"r²SCAN": 2.5, "HSE06": 2.3, "DD-PBE0": 2.2, "HISS": 1.7, "HSE06, relaxed": 2.3}, "range_in_decades": 0.8}, "400 °C": {"prefactor_THz": 5.3, "log10_of_the_rate_per_second": {"r²SCAN": 4.8, "HSE06": 4.6, "DD-PBE0": 4.5, "HISS": 4.2, "HSE06, relaxed": 4.6}, "range_in_decades": 0.6}}}, {"hop": "F moves to another place", "its_move_Å": 4.24, "its_metals": {"kept": "none", "lost": "InGaZn", "gained": "GaZn2"}, "saddles_on_the_way": 1, "film's_change": {"furthest_move": "F by 4.24 Å", "move_over_0.5_Å": "1 F", "bonds_broken": "1 Ga–O", "bonds_made": "1 Zn–O"}, "saddle": {"its_unstable_mode_moves_most": "F", "its_anions": [{"atom": "F", "its_metals_(and_how_many_O_each_has)": "Zn at 1.97 Å (3 O), Zn at 2.18 Å (4 O)", "Bader_charge_e": -0.81}], "atoms_within_3.5_Å_of_the_moving_F_xyz": "F 0.00 0.00 0.00; Zn -1.84 0.35 0.63; Zn 2.13 0.29 -0.36; Ga 0.68 0.47 2.22; O 1.47 1.61 1.01; Ga -0.25 -2.13 -1.19; O 1.56 -1.25 -1.49; O -1.01 -0.79 -2.16; O -1.02 -0.16 2.31; O -0.61 -2.61 0.54; In 0.65 0.13 -2.98; O -2.06 2.28 0.67; O 1.50 -1.22 2.75; O 2.31 1.52 -2.07; Ga 0.89 3.29 0.58; O -3.41 -0.68 0.08; Zn 0.64 -2.87 1.88", "imaginary_wavenumber_cm⁻¹": 80}, "end": {"it_is": "a fluoride ion", "its_anions": [{"atom": "F", "its_metals_(and_how_many_O_each_has)": "Ga at 1.96 Å (4 O), Zn at 2.00 Å (4 O), Zn at 2.20 Å (4 O)", "Bader_charge_e": -0.8}]}, "end_over_the_start_eV": {"r²SCAN": 0.27, "HSE06": 0.26, "DD-PBE0": 0.25, "HISS": 0.26, "HSE06, relaxed": 0.25}, "barrier_eV": {"r²SCAN": 1.64, "HSE06": 1.59, "DD-PBE0": 1.58, "HISS": 1.61, "HSE06, relaxed": 1.59}, "barrier's_range_across_methods": {"eV": 0.06, "percent_of_their_mean": 4}, "zero-point_change_eV": 0.01, "rates": {"100 °C": {"prefactor_THz": 1.5, "log10_of_the_rate_per_second": {"r²SCAN": -9.9, "HSE06": -9.2, "DD-PBE0": -9.2, "HISS": -9.6, "HSE06, relaxed": -9.3}, "range_in_decades": 0.8}, "250 °C": {"prefactor_THz": 1.6, "log10_of_the_rate_per_second": {"r²SCAN": -3.6, "HSE06": -3.1, "DD-PBE0": -3.0, "HISS": -3.3, "HSE06, relaxed": -3.1}, "range_in_decades": 0.5}, "400 °C": {"prefactor_THz": 1.6, "log10_of_the_rate_per_second": {"r²SCAN": 0.0, "HSE06": 0.3, "DD-PBE0": 0.4, "HISS": 0.1, "HSE06, relaxed": 0.3}, "range_in_decades": 0.4}}}], "barriers_of_the_other_hops_that_were_found,_in_r²SCAN_at_the_lower_cutoff_eV": [1.65, 1.71, 1.86, 2.53]}], "note_on_the_runs": "A run of rough relaxations has up to four, with the time of all and the steps of the longest.", "run_times": ["rough r²SCAN relaxations of a search, in our DFT code, 6 runs (172 atoms): 142 to 958 s each on 4 vCPUs (AMD EPYC, AMD EPYC 9755, Intel Xeon).", "rough r²SCAN bands, with their saddles and descents, in our DFT code, 19 runs (172 atoms): 575 to 4,533 s each on 4 vCPUs (AMD EPYC, Intel Xeon).", "r²SCAN saddle search and single point, in our DFT code, 2 runs (172 atoms): 326 to 332 s each on 8 vCPUs (AMD EPYC).", "single points in HSE06, DD-PBE0, HISS, with the search for lower states, in our DFT code, 4 runs (172 atoms): 39 to 45 s each on one H100.", "HSE06 saddle search and single point, in our DFT code, 2 runs (172 atoms): 33 to 36 s each on one H100.", "r²SCAN relaxation and single point, in our DFT code, 2 runs (172 atoms): 315 to 385 s each on 8 vCPUs (AMD EPYC, Intel Xeon).", "HSE06 relaxation and single point, in our DFT code, 2 runs (172 atoms): 22 to 23 s each on one H100.", "the whole cell's rough r²SCAN force constants, by finite differences, in our DFT code, 3 runs (172 atoms): 211 to 242 s each on one H100."]}